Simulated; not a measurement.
{"property": "how strain changes a point defect's energies", "host": "monoclinic HfO2", "formula": "HfO2", "defect": "Sr on a site of Hf", "symbol": "Sr_Hf", "method": "Plane-wave PAW DFT, in a supercell of 144 sites with one k-point away from Γ, Gaussian smearing of 0.01 eV and no symmetry, at 0 K and without vibrations, dispersion or spin–orbit coupling. Each charge starts from its own lowest site, structure and spin, which a search of many sites, rebonded shapes and random moves had found in r²SCAN and HSE06, without strain and with an older build. HSE06 relaxed the atoms to 0.005 eV/Å without strain, and to 0.01 at each strain of the series. DD-r²SCAN and r²SCAN each moved the atoms again, without strain. Each method has its own lattice and elastic constants, and its cutoff's middle is 510 eV in HSE06, 570 eV in DD-r²SCAN and 570 eV in r²SCAN. DD-r²SCAN is a dielectric-dependent global hybrid on r²SCAN, whose 22.0% of exact exchange is the inverse of r²SCAN's optical permittivity. Each relaxed cell was searched for lower electronic states. A strained one starts from the unstrained structure and magnetic order, so another form may come lower under strain. Dipoles come from the stress less the perfect supercell's, averaged over the defect's own symmetry. Charged formation energies have Kumagai and Oba's correction, with r²SCAN's static permittivity and its slope in the strain. Their dipoles take the band edge's own slope, in place of the program's estimated offset.", "known_error": "Against measurements, and as a share of their mean size, HSE06 missed the volumes of 12 dopants in Si, Ge, GaAs and diamond by 20% on average, the pressure shifts of 16 levels in Si, Ge, GaAs and InP by 19%, and the traceless dipoles of 6 defects in Si and diamond by 26%, with every clear sign right. Most of those levels' shifts are largely the band's own. No other host was checked, and so no oxide or nitride.", "definitions": "Strain and stress are positive in tension. The conventional cell's a lies along x and its b in the plane of x and y, and tensors are listed as xx, yy, zz, yz, xz and xy. The elastic dipole is minus the formation energy's slope in the strain, with the atoms' chemical potentials fixed. The relaxation volume is that energy's slope in the pressure, where 1 Å³ is 6.24 meV/GPa. It's the crystal's change of volume at a fixed number of sites. An atom's listed neighbours are only its nearest, and may leave out bonds that are over about a tenth longer. A charged defect's values depend on where its electrons go, and have the Fermi level tied to the valence band's top unless they name the conduction band. Where a strain splits either edge, dipoles and slopes take its mean, while the series takes the highest valence state and the lowest conduction one. Under biaxial strain the crystal is a film on the named plane with a free face, and under uniaxial stress a bar along the named direction with free sides, both by linear elasticity. The values hold only for the printed form and its copies under the host's symmetry. Any form on an unlike site or along an unlike bond wasn't strained, though it can lie close in energy and have slopes of the other sign.", "notes": ["By the search it can also take the charge 0, +1 and +2, at which it wasn't strained."], "host_crystal": {"space_group": "P2_1/c", "a_b_c_Å": {"HSE06": [5.127, 5.174, 5.302], "DD-r²SCAN": [5.102, 5.164, 5.274], "r²SCAN": [5.113, 5.182, 5.295]}, "β_in_HSE06_degrees": 99.6, "volume_per_atom_Å3": {"HSE06": 11.56, "DD-r²SCAN": 11.42, "r²SCAN": 11.53}, "bulk_modulus_GPa": {"HSE06": 209, "DD-r²SCAN": 202, "r²SCAN": 195}, "elastic_constants_in_HSE06_GPa": {"C11": 358, "C12": 180, "C13": 107, "C15": 45, "C22": 421, "C23": 174, "C25": -9, "C33": 305, "C35": 2, "C44": 97, "C46": -11, "C55": 101, "C66": 141}, "band_gap_eV": {"HSE06": 5.72, "DD-r²SCAN": 6.59, "r²SCAN": 4.59}, "gap_under_pressure_meV_per_GPa": {"HSE06": 0.4, "DD-r²SCAN": 7.8, "r²SCAN": 5.4}, "dipole_to_add_per_unit_charge_for_the_conduction_band_in_HSE06_eV": [0.9, 1.7, -2.1, 0.0, -2.7, 0.0]}, "states": [{"charge": -2, "net_spin_μB": 0, "structure_in_HSE06": {"point_group_within_0.1_Å": "1", "in_words": "One Sr has 7 O at 2.27 to 2.46 Å, and lies on a site of Hf, which in the perfect crystal has 7 neighbours at a mean 2.15 Å.", "nearest_atoms_Å": ["Sr 0.00 0.00 0.00", "O 1.96 1.07 0.41", "O 1.21 -1.79 -0.75", "O -0.80 1.55 -1.55", "O -1.26 1.61 1.30", "O 0.80 -0.77 2.14", "O -1.23 -1.22 -1.74", "O -1.73 -1.29 1.14"]}, "Bader_charges_and_volumes_in_HSE06": "Sr +1.58 e and 13.9 Å³; the perfect host's Hf +2.77 e and 9.8 Å³; the perfect host's O -1.39 e and 12.5 Å³", "elastic_dipole_eV": {"HSE06": [25.6, 19.3, 13.0, 0.3, 1.6, -2.7], "DD-r²SCAN": [26.5, 19.8, 14.0, 0.3, 1.8, -2.8], "r²SCAN": [25.5, 19.1, 13.3, 0.3, 1.9, -2.6]}, "relaxation_volume_Å3": {"HSE06": 14.2, "DD-r²SCAN": 15.1, "r²SCAN": 15.1}, "relaxation_volume_with_the_Fermi_level_at_the_conduction_band_Å3": {"HSE06": 14.1, "DD-r²SCAN": 12.6, "r²SCAN": 13.3}, "slopes_of_the_formation_energy": {"meV_per_%_of_biaxial_strain": {"(0 0 1)": {"HSE06": -324, "DD-r²SCAN": -324, "r²SCAN": -314}}, "meV_per_%_of_strain_under_uniaxial_stress": {"[1 0 0]": {"HSE06": -158, "DD-r²SCAN": -166, "r²SCAN": -158}}}}], "agreement_of_the_methods": "Each of the defect's volumes and slopes has 3 methods. Of the 4 that aren't close to zero, they agree on every sign, and their range is a median 6% of the largest size.", "series_in_HSE06": {"hydrostatic_pressure": {"volume_change_%": [-1.5, 0.0, 1.5], "pressure_GPa": [3.05, 0.0, -3.16], "band_gap_eV": [5.732, 5.718, 5.723], "charge_-2": {"change_in_formation_energy_meV": [284, 0, -277], "mean_distance_from_Sr_to_its_7_nearest_O_Å": [2.362, 2.373, 2.387]}}, "biaxial_strain_on_(0 0 1)": {"strain_%": [-2.0, -1.0, 0.0, 1.0, 2.0], "stress_GPa": [-8.91, -4.41, 0.0, 4.24, 8.28], "volume_change_per_unit_strain": 1.08, "band_gap_eV": [5.882, 5.782, 5.718, 5.67, 5.63], "rise_of_the_valence_top_beyond_its_mean_slope_meV": [-37, -8, 0, -7, -28], "charge_-2": {"change_in_formation_energy_meV": [680, 336, 0, -314, -608], "mean_distance_from_Sr_to_its_7_nearest_O_Å": [2.353, 2.362, 2.373, 2.386, 2.398]}}, "uniaxial_stress_along_[1 0 0]": {"strain_%": [-1.0, 0.0, 1.0], "stress_GPa": [-2.48, 0.0, 2.59], "volume_change_per_unit_strain": 0.49, "band_gap_eV": [5.737, 5.718, 5.7], "charge_-2": {"change_in_formation_energy_meV": [156, 0, -163], "mean_distance_from_Sr_to_its_7_nearest_O_Å": [2.371, 2.373, 2.377]}}}, "run_times": ["HSE06 relaxation and search for lower states of the perfect supercell, in the DFT code (144 atoms): 42 s on one H200.", "HSE06 relaxation and search for lower states, in the DFT code (144 atoms): 2,022 s on 16 vCPUs (Intel Xeon).", "HSE06 relaxations and searches for lower states under strain of the perfect supercell, in the DFT code, 2 runs (144 atoms): 76 to 92 s each on one H200.", "HSE06 relaxations and searches for lower states under strain of the perfect supercell, in the DFT code (144 atoms): 138 s on one H100.", "HSE06 relaxations and searches for lower states under strain, in the DFT code (144 atoms): 22,403 s on 16 vCPUs (Intel Xeon).", "DD-r²SCAN relaxation and search for lower states of the perfect supercell, in the DFT code (144 atoms): 56 s on one H200.", "DD-r²SCAN relaxation and search for lower states, in the DFT code (144 atoms): 65 s on one H100.", "r²SCAN relaxation and search for lower states of the perfect supercell, in the DFT code (144 atoms): 178 s on 16 vCPUs (AMD EPYC).", "r²SCAN relaxation and search for lower states, in the DFT code (144 atoms): 288 s on 16 vCPUs (AMD EPYC 9755)."]}